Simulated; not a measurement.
{"material": "Fd-3m MgAl₂O₄(100) on Pca2₁ CoAsS(010)", "family": "junctions of semiconductors and insulators", "design": {"substrate": "CoAsS", "film": "MgAl2O4", "fit": 1}, "method": "One abrupt interface between two stoichiometric slabs in vacuum, at 0 K, with the film strained to the substrate. Indices are on the axes of each space group's standard setting. Each crystal was relaxed beforehand in r²SCAN+rVV10 in VASP. The learned potential PET-MAD ranked its faces and endings, and with D3 chose the arrangement, and but for magnetic metals and some other magnets set the film's thinning and inner displacements and each slab's far face, which DFT holds as they are. r²SCAN+rVV10 in our DFT code (PAW, 480 eV, dipole correction) relaxed up to 6 Å on each side of the interface, and the same atoms of each slab alone, for up to three pairs of endings. The values are those of the pair with the highest work of separation less the cost of its two cuts, which is the potential's less what the bare slabs gain in DFT. That pair's bare film is then compared, by its shape, with a table, made once beforehand, of the substrates that this library's calculations relaxed for the same cut of its face. Here the most like of them lies clearly above the lowest in a cell that tiles this one, of those with no more paired anions. So the film is also started from that lowest slab, strained to fit, and relaxed and run in the same way as the search's. It ends 0.79 J/m² lower, so the work of separation, the film's bare levels and the dipole are that film's. The field that carries the film's band edges to the interface in the joined cell is still fitted with the search's own film. Band edges are those of the unstrained bulk crystals in HSE06, plus any spin–orbit shift, lined up by the atoms' potentials in each slab's middle, and followed to the interface along any field there. The spin–orbit shifts of CoAsS are from r²SCAN in VASP.", "check_against_measurements": {"summary": "The valence offsets were compared with published measurements on 103 pairs, whatever face was measured, and the conduction offsets on 40, many of them derived from measured gaps. They were 0.91 and 0.93 eV off (root mean square). Half of the valence offsets were within 0.38 eV, but 19 missed by over 1 eV, and the worst by 3.9 eV. Sorted afterwards, those with a face that is said to be made neutral by a partly filled plane, or with a warning of a field, did no better than predicting no change, and those with a gap of over 6 eV were about 1.2 eV off. The work and the dipole are unchecked. About a fifth of the library was added after this comparison: most of its magnets, ordered alloys and semimetals, every crystal of over 24 atoms, and those with Pr, Nd or a noble gas.", "properties": {"valence offset": {"bar": "missed, with a mean error in a change of 0.92 eV, against a bar of 0.35 and 1.76 for predicting no change", "least_change_taken_as_resolved": "0.95 eV"}, "conduction offset": {"bar": "missed, with a mean error in a change of 0.70 eV, against a bar of 0.35 and 1.42 for predicting no change", "least_change_taken_as_resolved": "0.95 eV"}}}, "known_limit": "Our DFT code often warns that a k-mesh, which is shifted off Γ, lacks the crystal's symmetry. For 107 bulk crystals with that warning, the HSE06 gaps were within 0.1 eV of VASP's. Its effect on the slabs is untested.", "warnings": ["Nothing tests how far the two crystals would react in time, or whether this interface could be grown. Other faces, endings or oxygen contents can give very different values."], "caution": "Some of these results are doubtful; see the notes after them.", "substrate": {"formula": "CoAsS", "space_group": "Pca2_1", "lattice_lengths_A": [5.544, 5.55, 5.539], "face": "(010)", "cells_in_the_ending": 1, "outer_planes_before_relaxing": "S₂, Co₂ at 0.6 Å, As₂ at 1.3 Å, As₂ at 2.8 Å", "on_the_relaxed_bare_face": "each element's outermost atom lies at a depth of 0.0 Å for S, 0.7 Å for Co and 1.2 Å for As", "hse06_gap_eV": 1.74, "r2scan_rvv10_gap_without_spin_orbit_coupling_eV": 1.12, "spin_orbit_coupling_included": true, "bare_ionisation_energy_eV": 6.08, "bare_electron_affinity_eV": 4.34}, "film": {"formula": "MgAl2O4", "space_group": "Fd-3m", "lattice_lengths_A": [8.062, 8.062, 8.062], "face": "(100)", "cells_in_the_ending": 1, "outer_planes_before_relaxing": "AlO₂, Mg at 1.1 Å, Al₂O₄ at 2.1 Å (the cut goes through a plane of Al₂O₄, and leaves it partly filled, with AlO₂)", "on_the_relaxed_bare_face": "each element's outermost atom lies at a depth of 0.0 Å for O, 1.0 Å for Al and 1.2 Å for Mg", "note": "The lattice lengths are the unstrained crystal's, and the bare levels the strained film's.", "hse06_gap_eV": 7.27, "r2scan_rvv10_gap_without_spin_orbit_coupling_eV": 6.22, "spin_orbit_coupling_included": false, "bare_ionisation_energy_eV": 9.14, "bare_electron_affinity_eV": 1.87}, "fit": "1 cell of MgAl₂O₄(100) on 1 of CoAsS(010), with [01-1] along [001], in 30.7 Å² and 111 atoms; the film is strained by −2.8% and −2.8% in the plane and +3.0% along its normal", "values": {"valence_offset_eV": null, "conduction_offset_eV": null, "work_of_separation_J_per_m2": null, "shortest_distance_across_A": null, "interface_dipole_eV": null, "alignment": null}, "standard_errors": {}, "definitions": {"valence_offset_eV": "The film's valence edge less the substrate's.", "conduction_offset_eV": "The film's conduction edge less the substrate's.", "work_of_separation_J_per_m2": "The energy to part the interface into two relaxed slabs, with the film still strained.", "shortest_distance_across_A": "The shortest distance between an atom of the substrate and one of the film.", "interface_dipole_eV": "How far joining raises the film's levels against the substrate's, from where a common vacuum level puts them."}, "search": ["CoAsS ends, before relaxing and in one cell of its face, in S₂, Co₂ at 0.6 Å, As₂ at 1.3 Å, As₂ at 2.8 Å", "MgAl₂O₄ ends, before relaxing and in one cell of its face, in AlO₂, Mg at 1.1 Å, Al₂O₄ at 2.1 Å (the cut goes through a plane of Al₂O₄, and leaves it partly filled, with AlO₂)"], "other_endings": [], "bonding": null, "structure": {"cell_A": [[5.539, 0.0, 0.0], [0.0, 5.544, 0.0], [0.0, 0.0, 56.0]], "symbols": "S S Co Co As As As As Co Co S S S S Co Co As As As As Co Co S S S S Co Co As As As As Co Co S S S S Co Co As As As As Co Co S S O Al O Mg O O Al Al O O Mg O O Al Al O O Mg O O Al Al O O Mg O O Al Al O O Mg O O Al Al O O Mg O O Al Al O O Mg O O Al Al O O Mg O O Al Al O O Mg O Al O", "substrate_atoms": 48, "positions_from_the_learned_potential_A": [[3.51, 4.84, 7.48], [0.74, 3.47, 7.49], [5.51, 5.44, 8.16], [2.74, 2.87, 8.16], [2.1, 0.67, 8.67], [4.87, 2.1, 8.67], [4.87, 4.87, 10.24], [2.1, 3.44, 10.24], [2.76, 0.04, 10.94], [5.53, 2.73, 10.94], [0.68, 0.66, 11.53], [3.45, 2.11, 11.53], [3.44, 4.89, 12.98], [0.67, 3.43, 12.98], [0.0, 5.52, 13.59], [2.77, 2.8, 13.59], [2.12, 0.66, 14.31], [4.89, 2.11, 14.31], [4.89, 4.88, 15.75], [2.12, 3.44, 15.75], [2.77, 0.03, 16.47], [0.0, 2.74, 16.47], [0.67, 0.65, 17.08], [3.44, 2.12, 17.08], [3.44, 4.89, 18.53], [0.67, 3.43, 18.53], [0.0, 5.52, 19.14], [2.77, 2.8, 19.14], [2.12, 0.66, 19.86], [4.89, 2.11, 19.86], [4.89, 4.88, 21.3], [2.12, 3.44, 21.3], [2.77, 0.03, 22.02], [0.0, 2.74, 22.02], [0.67, 0.65, 22.63], [3.44, 2.12, 22.63], [3.43, 4.89, 24.08], [0.67, 3.42, 24.07], [0.0, 5.51, 24.68], [2.77, 2.81, 24.68], [2.12, 0.67, 25.41], [4.89, 2.11, 25.4], [4.86, 4.88, 26.8], [2.12, 3.43, 26.87], [2.75, 0.04, 27.57], [5.51, 2.74, 27.53], [0.66, 0.66, 28.22], [3.42, 2.15, 28.21], [2.44, 4.84, 48.52], [3.18, 0.61, 47.86], [3.86, 2.16, 47.93], [2.35, 3.43, 47.28], [0.51, 0.64, 46.23], [3.61, 0.46, 46.11], [4.83, 2.03, 46.19], [4.97, 4.78, 45.83], [3.64, 3.43, 45.78], [0.63, 3.39, 46.09], [2.01, 0.55, 45.0], [5.0, 4.6, 44.02], [4.95, 2.09, 44.11], [0.79, 3.3, 43.92], [3.55, 3.33, 43.93], [2.16, 2.05, 43.8], [2.15, 4.59, 43.79], [4.92, 0.61, 42.89], [3.42, 3.32, 42.0], [0.89, 3.32, 42.0], [2.16, 4.71, 41.86], [2.16, 1.94, 41.86], [0.9, 0.55, 41.72], [3.42, 0.55, 41.72], [4.93, 3.32, 40.82], [2.16, 1.81, 39.93], [2.16, 4.83, 39.93], [3.55, 0.55, 39.78], [0.78, 0.55, 39.78], [4.93, 4.83, 39.64], [4.93, 1.81, 39.64], [2.16, 3.32, 38.75], [0.65, 0.55, 37.85], [3.66, 0.55, 37.85], [4.93, 1.94, 37.71], [4.93, 4.71, 37.71], [3.66, 3.32, 37.56], [0.65, 3.33, 37.56], [2.16, 0.55, 36.67], [4.93, 4.59, 35.77], [4.93, 2.06, 35.77], [0.78, 3.32, 35.63], [3.54, 3.32, 35.63], [2.16, 2.06, 35.49], [2.16, 4.59, 35.48], [4.88, 0.55, 34.61], [3.43, 3.32, 33.68], [0.89, 3.32, 33.7], [2.15, 4.7, 33.56], [2.18, 1.95, 33.57], [0.89, 0.58, 33.49], [3.39, 0.54, 33.39], [4.94, 3.25, 32.46], [2.1, 1.81, 31.52], [2.06, 4.82, 31.67], [3.46, 0.51, 31.42], [0.7, 0.62, 31.68], [4.97, 4.85, 31.33], [4.83, 1.7, 31.35], [2.2, 3.4, 30.23], [3.3, 5.06, 29.47], [4.98, 4.64, 29.53], [0.53, 3.36, 29.29]], "relaxed_positions_A": [[3.51, 4.84, 7.48], [0.74, 3.47, 7.49], [5.51, 5.44, 8.16], [2.74, 2.87, 8.16], [2.1, 0.67, 8.67], [4.87, 2.1, 8.67], [4.87, 4.87, 10.24], [2.1, 3.44, 10.24], [2.76, 0.04, 10.94], [5.53, 2.73, 10.94], [0.68, 0.66, 11.53], [3.45, 2.11, 11.53], [3.44, 4.89, 12.98], [0.67, 3.43, 12.98], [0.0, 5.52, 13.59], [2.77, 2.8, 13.59], [2.12, 0.66, 14.31], [4.89, 2.11, 14.31], [4.89, 4.88, 15.75], [2.12, 3.44, 15.75], [2.77, 0.03, 16.47], [0.0, 2.74, 16.47], [0.67, 0.65, 17.08], [3.44, 2.12, 17.08], [3.44, 4.89, 18.53], [0.67, 3.43, 18.53], [0.0, 5.52, 19.14], [2.77, 2.8, 19.14], [2.12, 0.66, 19.86], [4.89, 2.11, 19.86], [4.89, 4.88, 21.3], [2.12, 3.44, 21.3], [2.77, 0.03, 22.02], [0.0, 2.74, 22.02], [0.67, 0.65, 22.63], [3.44, 2.12, 22.63], [3.43, 4.89, 24.08], [0.67, 3.42, 24.07], [0.01, 5.52, 24.68], [2.77, 2.8, 24.69], [2.12, 0.67, 25.42], [4.88, 2.12, 25.4], [4.87, 4.89, 26.8], [2.12, 3.43, 26.86], [2.75, 0.04, 27.58], [5.51, 2.75, 27.53], [0.67, 0.66, 28.21], [3.43, 2.15, 28.21], [2.44, 4.84, 48.55], [3.18, 0.6, 47.89], [3.86, 2.15, 47.95], [2.35, 3.43, 47.31], [0.51, 0.63, 46.26], [3.61, 0.46, 46.14], [4.84, 2.02, 46.22], [4.97, 4.78, 45.86], [3.65, 3.43, 45.81], [0.63, 3.38, 46.12], [2.02, 0.54, 45.03], [5.0, 4.6, 44.05], [4.95, 2.08, 44.14], [0.79, 3.29, 43.95], [3.55, 3.32, 43.96], [2.16, 2.04, 43.83], [2.16, 4.59, 43.82], [4.93, 0.6, 42.92], [3.43, 3.32, 42.03], [0.9, 3.31, 42.03], [2.16, 4.7, 41.89], [2.16, 1.93, 41.89], [0.9, 0.54, 41.75], [3.42, 0.55, 41.75], [4.93, 3.31, 40.85], [2.16, 1.81, 39.96], [2.17, 4.82, 39.96], [3.55, 0.54, 39.81], [0.78, 0.54, 39.81], [4.93, 4.82, 39.67], [4.93, 1.81, 39.67], [2.16, 3.31, 38.78], [0.66, 0.55, 37.88], [3.67, 0.54, 37.88], [4.93, 1.93, 37.74], [4.93, 4.7, 37.74], [3.67, 3.31, 37.59], [0.66, 3.32, 37.59], [2.16, 0.54, 36.7], [4.93, 4.58, 35.8], [4.94, 2.05, 35.8], [0.78, 3.32, 35.66], [3.55, 3.32, 35.66], [2.17, 2.05, 35.51], [2.16, 4.58, 35.51], [4.87, 0.54, 34.63], [3.44, 3.32, 33.71], [0.89, 3.31, 33.73], [2.15, 4.69, 33.58], [2.18, 1.94, 33.58], [0.88, 0.58, 33.51], [3.39, 0.53, 33.41], [4.94, 3.24, 32.47], [2.1, 1.81, 31.54], [2.06, 4.81, 31.69], [3.46, 0.5, 31.42], [0.69, 0.61, 31.69], [4.97, 4.83, 31.34], [4.83, 1.69, 31.37], [2.21, 3.4, 30.24], [3.3, 5.06, 29.49], [4.98, 4.62, 29.55], [0.54, 3.36, 29.3]], "largest_force_eV_per_A": 0.063}, "notes_on_the_results": {"warnings": ["MgAl₂O₄'s bare levels, and so the dipole, are those of its partly filled plane, and may be far from a real surface's. So may the line-up, where the crystals hardly bond.", "Alone, the slab of MgAl₂O₄ has rearranged, moving an atom of O by 2.7 Å. Its bare levels are that slab's, and the work is measured against it.", "The joined cell is the search's own, and wasn't started again from the lower bare film, so it may not be the lowest. A lower one would have a higher work, and could have another line-up and dipole.", "The comparison with measurements had each search's own bare slabs and joined cell, so it doesn't test a work that is found this way.", "The comparison with measurements had no search of the whole zone, and took every spin–orbit shift from r²SCAN, so it doesn't test how the edges of CoAsS are found here."], "why_null": "Values of valence_offset_eV, conduction_offset_eV, work_of_separation_J_per_m2, shortest_distance_across_A, interface_dipole_eV, alignment and bonding that aren't known to be sound are left out."}, "run_times": ["structure search with the learned potential PET-MAD and D3 (111 atoms): 203 s on 16 vCPUs (Intel Xeon).", "r²SCAN+rVV10 potentials and edges of a bulk crystal in our DFT code, 2 runs (12 to 14 atoms): 4 to 11 s each on 16 vCPUs (AMD EPYC, Intel Xeon).", "HSE06 band edges of a bulk crystal in our DFT code, 2 runs (12 to 14 atoms): 11 to 16 s each on 16 vCPUs (AMD EPYC, Intel Xeon).", "r²SCAN+rVV10 relaxation of a slab in our DFT code, 3 runs (48 to 111 atoms): 54 to 250 s each on 16 vCPUs (AMD EPYC).", "r²SCAN+rVV10 single point of a slab in our DFT code, 3 runs (48 to 111 atoms): 25 to 96 s each on 16 vCPUs (AMD EPYC).", "r²SCAN+rVV10 relaxation of the film that starts from the table's slab in our DFT code (63 atoms): 72 s on 16 vCPUs (Intel Xeon).", "r²SCAN+rVV10 single point of the film that starts from the table's slab in our DFT code (63 atoms): 30 s on 16 vCPUs (Intel Xeon).", "HSE06 band edges of CoAsS, at listed points and over the zone, in our DFT code (12 atoms): 25 s on 16 vCPUs (Intel Xeon).", "HSE06 band edges of MgAl₂O₄, at listed points and over the zone, in our DFT code (14 atoms): 17 s on 16 vCPUs (AMD EPYC)."]}